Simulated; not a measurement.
{"formula": "NaAt", "space_group": "Fm-3m", "property": "relaxed structure and formation energy", "method": {"name": "r²SCAN+rVV10", "program": "our DFT code", "known_error": "On compounds with a large volume per atom in our tests, it missed measured formation enthalpies by 0.06 eV per atom and volumes by 1.7% on average."}, "notes": ["A learned potential took the relaxation's first steps, and DFT finished it. No distortion of lower symmetry was looked for, except any that an order of spins or orbitals brings, so the crystal may be unstable against one.", "The values with spin–orbit coupling rest on a further run, with no atom moved. All the others leave it out. In our tests on six compounds, our DFT code and VASP differed by 0.01 eV per atom on average in the coupling's effect on the formation energy.", "The hull is built from a list of measured and predicted phases of these elements, in the same method. Most of those were relaxed by a learned potential and then loosely by DFT, which in a few left the potential's cell as it was.", "Nearly all the compounds of At from which the hull is built are copies of like elements' compounds, so a missing competing phase is likelier than usual.", "Spin–orbit coupling, left out unless a result names it, is strong in At. In our r²SCAN tests it raised four astatides' formation energies by 0.2 eV per At atom, lowered KAtF₄'s by as much, and narrowed the astatides' gaps by up to 0.9 eV.", "Astatine has no stable isotope, so this crystal is radioactive.", "The gap in r²SCAN+rVV10 is typically 20 to 30% too narrow, by our tests.", "With spin–orbit coupling a gap in r²SCAN+rVV10 is usually too narrow, so it needn't be nearer the real one than the gap without."], "values": {"formation_energy_eV_per_atom": -1.26, "energy_above_hull_meV_per_atom": 0, "band_gap_eV": 3.18, "gap_is_direct": true, "least_direct_gap_eV": 3.18, "density_g_per_cm3": 5.42, "volume_Å3_per_atom": 35.71, "magnetic_order": "none", "formation_energy_with_spin_orbit_eV_per_atom": -1.146, "band_gap_with_spin_orbit_eV": 2.29, "least_direct_gap_with_spin_orbit_eV": 2.29, "dimensions_of_bonding": 3, "is_polar": false, "nearest_neighbours_Å": {"Na–At": 3.29}, "neighbours": {"Na": "6 At at 3.29 Å [NaAt₆ octahedron]", "At": "6 Na at 3.29 Å"}, "lowest_mixture_of_other_formulas": [{"formula": "Na4At3", "space_group": "R-3m", "share_of_atoms": 0.778, "formation_energy_eV_per_atom": -1.007, "structure_is_by_analogy": true}, {"formula": "NaAt3", "space_group": "Pnma", "share_of_atoms": 0.222, "formation_energy_eV_per_atom": -0.56, "structure_is_by_analogy": true}], "energy_above_that_mixture_meV_per_atom": -353}, "structure": {"cell": {"a": 6.586}, "sites": [["Na", "4a", 0, 0, 0], ["At", "4b", 0.5, 0.5, 0.5]], "relaxed_in": "r²SCAN+rVV10", "before_relaxation": {"source": "a guess, made by putting other elements into another crystal's structure, with its cell estimated from like compounds, by learned potentials and a fit to DFT's volumes", "space_group": "Fm-3m", "cell": {"a": 6.629}, "sites": [["Na", "4a", 0, 0, 0], ["At", "4b", 0.5, 0.5, 0.5]]}}, "notes_on_the_results": {"notes": ["The formation energy is relative to bcc Na and solid At₂ (a calculated form, as the solid has never been made).", "Another structure of this formula, one built by analogy with a form of KI, in space group P6_3/mmc, lies 11 meV per atom above the crystal.", "The relaxed crystal is itself among the listed phases, one built by analogy with a form of NaI.", "No moments survive from a start with parallel spins.", "The band gap is direct, at Γ."]}, "run_times": {"relaxation_and_ground_state": ["The learned potential PET-MAD, first guess at the structure, which DFT may not use (2 atoms): 17 s on 4 vCPUs (AMD EPYC).", "Our DFT code, r²SCAN+rVV10 single point, 2 runs (2 atoms, 5×5×5 k-mesh): 5 s and 7 s (spin-polarised) on 4 vCPUs (Intel Xeon).", "Our DFT code, r²SCAN+rVV10 relaxation, 2 runs (2 atoms): 18 s (8×8×8 k-mesh, 5 steps) and 37 s (5×5×5 k-mesh, 14 steps) on 4 vCPUs (Intel Xeon).", "Our DFT code, r²SCAN+rVV10 single point with band energies, 2 runs (2 atoms, 5×5×5 k-mesh): 5 s (bands at 2 k-points) and 7 s (bands at 47 k-points) on 4 vCPUs (Intel Xeon).", "Our DFT code, r²SCAN+rVV10+SOC single point with band energies, 2 runs (2 atoms, 5×5×5 k-mesh): 19 s (bands at 6 k-points) and 22 s (with a search for the band edges over many further k-points) on 4 vCPUs (Intel Xeon).", "Together these used 9.1 vCPU-minutes."]}}